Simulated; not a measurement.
{"title": "Ordered monolayers of R–PO(OH)₂ (R = phenyl) on bare Rh(111)", "method": "Plane-wave PAW DFT in VASP 6.6.1, at 0 K with no vibrations. rev-vdW-DF2 relaxed the structures, and r²SCAN+rVV10, optB88-vdW and BEEF-vdW are single points on those. The three vdW-DFs use VASP's recommended PAW datasets at 500 eV, and r²SCAN+rVV10 harder ones at 600 eV. The single points have real-space projectors, a dipole correction and on a metal a finer mesh of k-points than the relaxations. Smearing is Gaussian, of 0.15 eV on a metal and otherwise 0.03, and energies are extrapolated to none. At each density, rigid molecules with extended chains were packed from random starts, the learned potential PET-MAD-S with D3 relaxed and varied the best of those, and DFT relaxed the lowest few. The free molecule is the lowest of up to four conformers, with its chain extended. Further searches started with a ring lying flat on the face, and at each density also with an upright molecule beside it. That one had to stay bound to the face.", "known_errors": "This kind of calculation missed our marks against measured monolayers, each of which was compared at its measured density, or else at the one with the lowest energy per molecule. For 33 layers the change of work function was off by 0.5 to 0.6 eV (69 to 87%, by the functional), mostly too negative, which is about as poor as guessing one value. Only 8 of those were measured from a clean face, and there rev-vdW-DF2 was off by 0.4 eV (56%). The tilts of 22 were off by 23° (109%), mostly too large. The thicknesses of 13 were off by 18%, and the densities of 18 by 19%, both mostly too small. The energies are unchecked. A second, harder search of 55 random layers found a packing over 0.1 eV lower for 3 of them, by up to 0.3 eV (16%). It moved their changes of work function, which depend strongly on the packing, by about 0.14 eV (12%) on average, and by up to 1.6 eV. Finer k-points moved 16 layers' energies by at most 0.02 eV (0.3% on average). The layer is a perfect crystal with at most three molecules in its cell, on a flat face. So small a cell can space the heads unevenly, which overstates a layer's crowding. A real layer has disordered chains, domains and pinholes, and may rebuild the face, as thiolates do on Cu, Ag and Au by binding adatoms. The search started from the stated form of the head, with acidic protons free to move, so another form may be lower. No barrier to forming the layer, or to its falling apart, was calculated. The energies leave out the entropy that a gas loses on binding, and any solvent, so they don't by themselves say which density forms. ", "face": {"name": "bare Rh(111)", "made": "The slab was cut from the bulk crystal, with 4 atomic layers. The lowest 2 are held at the bulk's places. It keeps the lattice constants of r²SCAN+rVV10, and was relaxed again in each layer's own cell.", "caveat": "In r²SCAN+rVV10 this slab is slightly lower with weak magnetic moments, which are probably an artefact of the functional."}, "molecule": {"formula": "C₆H₇O₃P", "smiles": "OP(=O)(O)c1ccccc1", "R": "phenyl"}, "equation": "R–PO(OH)₂ → RPO₃* + H₂", "notation": "* marks what is on the face, and a negative energy is downhill from the clean face and the gas. A tilt is from the face's normal, and the thickness runs from the clean face's highest atom to each molecule's highest, both other than H, and is averaged over the cell's molecules. The change of work function is that of the vacuum level over the face, against that under the slab.", "layers": [{"molecules_per_nm²": 4.6, "area_per_molecule_Å²": 21.7, "molecules_in_the_cell": 2, "k_points": "5×9", "energy_of_the_equation_per_molecule_eV": {"rev-vdW-DF2": -1.13, "r²SCAN+rVV10": -1.39, "optB88-vdW": -1.37, "BEEF-vdW": -0.42}, "energy_per_area_in_rev-vdW-DF2_eV_per_nm²": -5.2, "change_of_work_function_eV": {"rev-vdW-DF2": -1.35, "r²SCAN+rVV10": -1.14, "optB88-vdW": -1.29, "BEEF-vdW": -1.1}, "work_function_of_the_clean_slab_eV": {"rev-vdW-DF2": 5.46, "r²SCAN+rVV10": 5.25, "optB88-vdW": 5.47, "BEEF-vdW": 5.36}, "tilt_of_each_tail_degrees": [2, 1], "thickness_Å": 7.1, "each_molecule's_bonds_to_the_face_Å": ["O–Rh 2.03, O–Rh 2.03, O–Rh 2.03", "O–Rh 2.03, O–Rh 2.03, O–Rh 2.03"], "packings_relaxed_with_the_potential": 80, "DFT's_other_packings_above_it_eV_per_molecule": [0.03]}, {"molecules_per_nm²": 4.02, "area_per_molecule_Å²": 24.9, "molecules_in_the_cell": 2, "k_points": "5×8", "energy_of_the_equation_per_molecule_eV": {"rev-vdW-DF2": -1.19, "r²SCAN+rVV10": -1.44, "optB88-vdW": -1.42, "BEEF-vdW": -0.68}, "energy_per_area_in_rev-vdW-DF2_eV_per_nm²": -4.8, "change_of_work_function_eV": {"rev-vdW-DF2": -1.25, "r²SCAN+rVV10": -1.05, "optB88-vdW": -1.15, "BEEF-vdW": -0.99}, "work_function_of_the_clean_slab_eV": {"rev-vdW-DF2": 5.45, "r²SCAN+rVV10": 5.25, "optB88-vdW": 5.45, "BEEF-vdW": 5.36}, "tilt_of_each_tail_degrees": [1, 1], "thickness_Å": 7.1, "each_molecule's_bonds_to_the_face_Å": ["O–Rh 2.03, O–Rh 2.04, O–Rh 2.04", "O–Rh 2.03, O–Rh 2.04, O–Rh 2.04"], "packings_relaxed_with_the_potential": 80, "DFT's_other_packings_above_it_eV_per_molecule": [0.02, 0.02]}, {"molecules_per_nm²": 3.22, "area_per_molecule_Å²": 31.1, "molecules_in_the_cell": 2, "k_points": "4×8", "energy_of_the_equation_per_molecule_eV": {"rev-vdW-DF2": -1.2, "r²SCAN+rVV10": -1.51, "optB88-vdW": -1.29, "BEEF-vdW": -0.19}, "energy_per_area_in_rev-vdW-DF2_eV_per_nm²": -3.9, "change_of_work_function_eV": {"rev-vdW-DF2": -0.2, "r²SCAN+rVV10": -0.02, "optB88-vdW": -0.13, "BEEF-vdW": 0.04}, "work_function_of_the_clean_slab_eV": {"rev-vdW-DF2": 5.45, "r²SCAN+rVV10": 5.24, "optB88-vdW": 5.46, "BEEF-vdW": 5.36}, "tilt_of_each_tail_degrees": [94, 7], "thickness_Å": 5.7, "each_molecule's_bonds_to_the_face_Å": ["O–Rh 1.99, O–Rh 2.01, C–Rh 2.08, C–Rh 2.23, C–Rh 2.26, C–Rh 2.26, C–Rh 2.42, C–Rh 2.62", "O–Rh 2.01, O–Rh 2.03, O–Rh 2.09"], "packings_relaxed_with_the_potential": 57, "DFT's_other_packings_above_it_eV_per_molecule": [0.09], "doubts": ["Some of these results are doubtful; see the notes after them."], "notes_on_the_results": {"doubts": ["A ring has leant over, and binds the metal through its own carbons, so its values are unlike an upright layer's, which in BEEF-vdW is often the lower."]}}], "between_the_densities": {"molecules_per_nm²_with_the_lowest_energy_per_molecule": {"rev-vdW-DF2": 3.22, "r²SCAN+rVV10": 3.22, "optB88-vdW": 4.02, "BEEF-vdW": 4.02}, "one_density_is_within_0.05_eV_of_the_lowest_in_every_method": false, "energy_of_each_added_molecule_eV": {"from 3.22 to 4.02 per nm²": {"rev-vdW-DF2": -1.1, "r²SCAN+rVV10": -1.2, "optB88-vdW": -2.0, "BEEF-vdW": -2.6}, "from 4.02 to 4.60 per nm²": {"rev-vdW-DF2": -0.7, "r²SCAN+rVV10": -1.0, "optB88-vdW": -1.0, "BEEF-vdW": 1.4}}, "note": "An added molecule's energy is a small difference between two layers, which magnifies their errors several times."}, "structure_of_one_layer": {"molecules_per_nm²": 4.6, "cell_Å": [[-6.696, -6.959, 0.0], [4.018, -2.32, 0.0], [0.0, 0.0, 30.0]], "atoms_Å": ["Rh 2.68 -3.09 1.00 held", "Rh 0.00 -1.55 3.19 held", "Rh 1.34 -2.32 5.37", "Rh 2.68 -3.09 7.49", "Rh 0.00 -3.09 1.00 held", "Rh 1.34 -3.87 3.19 held", "Rh -1.34 -2.33 5.37", "Rh 0.00 -3.06 7.54", "Rh -2.68 -7.73 1.00 held", "Rh -5.36 -6.19 3.19 held", "Rh -4.01 -6.96 5.37", "Rh -2.67 -7.75 7.55", "Rh 1.34 -0.77 1.00 held", "Rh 2.68 -1.55 3.19 held", "Rh 0.01 0.01 5.37", "Rh 1.31 -0.79 7.54", "Rh -1.34 -5.41 1.00 held", "Rh 0.00 -6.19 3.19 held", "Rh -2.68 -4.64 5.41", "Rh -1.34 -5.42 7.57", "Rh -4.02 -5.41 1.00 held", "Rh -2.68 -6.19 3.19 held", "Rh -1.34 -6.96 5.41", "Rh -4.02 -5.40 7.57", "Rh -2.68 -3.09 1.00 held", "Rh -1.34 -3.87 3.19 held", "Rh 0.00 -4.65 5.37", "Rh -2.66 -3.09 7.55", "O 0.04 -3.09 9.56", "P 0.04 -4.56 10.05", "O 1.34 -5.27 9.57", "O -1.22 -5.34 9.59", "C 0.07 -4.54 11.84", "C -0.30 -3.38 12.54", "C -0.26 -3.38 13.94", "C 0.15 -4.52 14.63", "C 0.50 -5.68 13.93", "C 0.47 -5.69 12.53", "H -0.62 -2.50 11.98", "H -0.56 -2.49 14.48", "H 0.18 -4.52 15.72", "H 0.82 -6.57 14.46", "H 0.76 -6.58 11.98", "O -4.02 -5.55 9.59", "P -4.07 -7.03 10.05", "O -2.80 -7.80 9.58", "O -5.34 -7.76 9.57", "C -4.07 -7.06 11.84", "C -5.25 -7.30 12.55", "C -5.22 -7.31 13.95", "C -4.03 -7.09 14.63", "C -2.85 -6.84 13.92", "C -2.86 -6.83 12.52", "H -6.18 -7.46 12.00", "H -6.15 -7.47 14.50", "H -4.01 -7.10 15.72", "H -1.91 -6.67 14.45", "H -1.95 -6.65 11.96"]}, "run_times": ["rev-vdW-DF2 relaxation of a molecule in VASP, with the learned potential PET-MAD-S choosing the steps, 2 runs (17 atoms): 363 to 450 s each on 32 vCPUs (AMD EPYC, Intel Xeon).", "single points of a molecule in VASP, in rev-vdW-DF2, optB88-vdW, BEEF-vdW (17 atoms): 207 s on 32 vCPUs (Intel Xeon).", "single points of a molecule in VASP, in r²SCAN+rVV10 (17 atoms): 248 s on 32 vCPUs (AMD EPYC).", "rev-vdW-DF2 relaxation of a molecule in VASP, with the learned potential PET-MAD-S choosing the steps (2 atoms): 160 s on 8 vCPUs (AMD EPYC).", "single points of a molecule in VASP, in rev-vdW-DF2, optB88-vdW, BEEF-vdW (2 atoms): 206 s on 8 vCPUs (AMD EPYC).", "single points of a molecule in VASP, in r²SCAN+rVV10 (2 atoms): 183 s on 8 vCPUs (AMD EPYC).", "search over packings with the learned potential PET-MAD-S and D3, 5 runs (58 to 70 atoms): 221 to 523 s each on 32 vCPUs (AMD EPYC, Intel Xeon).", "rev-vdW-DF2 relaxation in VASP, with the learned potential PET-MAD-S choosing the steps, 7 runs (58 to 70 atoms): 1,434 to 3,017 s each on 32 vCPUs (AMD EPYC, Intel Xeon).", "rev-vdW-DF2 relaxation in VASP, with the learned potential PET-MAD-S choosing the steps, 11 runs (20 to 40 atoms): 1,111 to 2,791 s each on 16 vCPUs (AMD EPYC, Intel Xeon).", "single points in VASP, in rev-vdW-DF2, optB88-vdW, BEEF-vdW, 5 runs (58 to 70 atoms): 2,863 to 6,175 s each on 32 vCPUs (AMD EPYC, Intel Xeon).", "single points in VASP, in r²SCAN+rVV10, 6 runs (28 to 70 atoms): 4,621 to 7,799 s each on 32 vCPUs (AMD EPYC, Intel Xeon).", "single points in VASP, in rev-vdW-DF2, with spin, 3 runs (58 to 70 atoms): 1,313 to 1,764 s each on 32 vCPUs (AMD EPYC, Intel Xeon).", "single points in VASP, in rev-vdW-DF2, optB88-vdW, BEEF-vdW, 7 runs (20 to 40 atoms): 2,448 to 6,323 s each on 16 vCPUs (AMD EPYC, Intel Xeon).", "search over packings with the learned potential PET-MAD-S and D3, 2 runs (35 atoms): 135 to 142 s each on 16 vCPUs (AMD EPYC, Intel Xeon)."]}